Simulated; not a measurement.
{"material": "F-43m CdSe(110) on R-3m KPrTe₂(10-11)", "family": "junctions of semiconductors and insulators", "design": {"substrate": "KPrTe2", "film": "CdSe F-43m", "fit": 1}, "method": "One abrupt interface between two stoichiometric slabs in vacuum, at 0 K, with the film strained to the substrate. Indices are on the axes of each space group's standard setting. Each crystal was relaxed beforehand in r²SCAN+rVV10 in VASP. The learned potential PET-MAD ranked its faces and endings, and with D3 chose the arrangement, and but for magnetic metals and some other magnets set the film's thinning and inner displacements and each slab's far face, which DFT holds as they are. r²SCAN+rVV10 in our DFT code (PAW, 480 eV, dipole correction) relaxed up to 6 Å on each side of the interface, and the same atoms of each slab alone, for up to three pairs of endings. The values are those of the pair with the highest work of separation less the cost of its two cuts, which is the potential's less what the bare slabs gain in DFT. Band edges are those of the unstrained bulk crystals in HSE06, plus any spin–orbit shift from r²SCAN in VASP, lined up by the atoms' potentials in each slab's middle, and followed to the interface along any field there.", "check_against_measurements": {"summary": "The valence offsets were compared with published measurements on 103 pairs, whatever face was measured, and the conduction offsets on 40, many of them derived from measured gaps. They were 0.91 and 0.93 eV off (root mean square). Half of the valence offsets were within 0.38 eV, but 19 missed by over 1 eV, and the worst by 3.9 eV. Sorted afterwards, those with a face that is said to be made neutral by a partly filled plane, or with a warning of a field, did no better than predicting no change, and those with a gap of over 6 eV were about 1.2 eV off. The work and the dipole are unchecked. About a fifth of the library was added after this comparison: most of its magnets, ordered alloys and semimetals, every crystal of over 24 atoms, and those with Pr, Nd or a noble gas.", "properties": {"valence offset": {"bar": "missed, with a mean error in a change of 0.92 eV, against a bar of 0.35 and 1.76 for predicting no change", "least_change_taken_as_resolved": "0.95 eV"}, "conduction offset": {"bar": "missed, with a mean error in a change of 0.70 eV, against a bar of 0.35 and 1.42 for predicting no change", "least_change_taken_as_resolved": "0.95 eV"}}}, "known_limit": "Our DFT code often warns that a k-mesh, which is shifted off Γ, lacks the crystal's symmetry. For 107 bulk crystals with that warning, the HSE06 gaps were within 0.1 eV of VASP's. Its effect on the slabs is untested.", "warnings": ["The 4f electrons of Pr are held in the core, as for a trivalent atom, by pslibrary's PAW files with an added f projector that was set by agreement with VASP.", "In real KPrTe₂, 4f levels can lie inside this gap, which may then be narrower, and neither code has them.", "Nothing tests how far the two crystals would react in time, or whether this interface could be grown. Other faces, endings or oxygen contents can give very different values."], "caution": "Some of these results are doubtful; see the notes after them.", "substrate": {"formula": "KPrTe2", "space_group": "R-3m", "lattice_lengths_A": [4.626, 4.626, 24.361], "face": "(10-11)", "cells_in_the_ending": 2, "outer_planes_before_relaxing": "K, Te₂ at 0.9 Å, Pr₂ at 2.0 Å", "on_the_relaxed_bare_face": "each element's outermost atom lies at a depth of 0.0 Å for K, 0.8 Å for Te and 2.1 Å for Pr", "hse06_gap_eV": 1.6, "r2scan_rvv10_gap_without_spin_orbit_coupling_eV": 1.53, "spin_orbit_coupling_included": true, "bare_ionisation_energy_eV": 4.46, "bare_electron_affinity_eV": 2.86}, "film": {"formula": "CdSe", "space_group": "F-43m", "lattice_lengths_A": [6.111, 6.111, 6.111], "face": "(110)", "cells_in_the_ending": 1, "outer_planes_before_relaxing": "CdSe, CdSe at 2.2 Å", "on_the_relaxed_bare_face": "each element's outermost atom lies at a depth of 0.0 Å for Se and 0.7 Å for Cd", "note": "The lattice lengths are the unstrained crystal's, and the bare levels the strained film's.", "hse06_gap_eV": 1.39, "r2scan_rvv10_gap_without_spin_orbit_coupling_eV": 1.01, "spin_orbit_coupling_included": true, "bare_ionisation_energy_eV": 6.14, "bare_electron_affinity_eV": 4.75}, "fit": "6 cells of CdSe(110) on 4 of KPrTe₂(10-11), with [1-10] along [01-1-1], in 152.3 Å² and 228 atoms; the film is strained by +0.2% and −4.1% in the plane and +2.2% along its normal", "values": {"valence_offset_eV": -0.67, "conduction_offset_eV": -0.88, "work_of_separation_J_per_m2": 0.35, "shortest_distance_across_A": 2.83, "interface_dipole_eV": 1.01, "alignment": "staggered (type II), with the lower conduction edge in CdSe and the higher valence edge in KPrTe₂"}, "standard_errors": {}, "definitions": {"valence_offset_eV": "The film's valence edge less the substrate's.", "conduction_offset_eV": "The film's conduction edge less the substrate's.", "work_of_separation_J_per_m2": "The energy to part the interface into two relaxed slabs, with the film still strained.", "shortest_distance_across_A": "The shortest distance between an atom of the substrate and one of the film.", "interface_dipole_eV": "How far joining raises the film's levels against the substrate's, from where a common vacuum level puts them."}, "search": ["the learned potential PET-MAD, with D3's dispersion, relaxed 32 placings, and has a work of separation of 0.39 J/m² for this one", "KPrTe₂(10-11) is made neutral by a partly filled outer plane, and ends, before relaxing and in 2 cells of its face, in K, Te₂ at 0.9 Å, Pr₂ at 2.0 Å", "CdSe ends, before relaxing and in one cell of its face, in CdSe, CdSe at 2.2 Å", "the potential has no spin, and was given La in place of Pr"], "other_endings": [], "bonding": "shortest distance across 2.83 Å (Cd–Te, the film's atom first); contacts within 1.17 times their covalent radii and 0.7 Å of both atoms' shortest: Cd–Te 2.0 per nm² at 2.83–2.85 Å, Se–K 2.6 per nm² at 3.17–3.42 Å, Se–Pr 2.0 per nm² at 3.21–3.57 Å, Cd–K 1.3 per nm² at 3.55–3.81 Å", "structure": {"cell_A": [[-2.313, 8.229, 0.0], [-16.191, -8.229, 0.0], [0.0, 0.0, 60.48]], "symbols": "K Te Te Pr Pr Te Te K K Te Te Pr Pr Te Te K K Te Te Pr Pr Te Te K K Te Te Pr Pr Te Te K K Te Te Pr Pr Te Te K K Te Te Pr Pr Te Te K K Te Te Pr Pr Te Te K K Te Te Pr Pr Te Te K K Te Te Pr Pr Te Te K K Te Te Pr Pr Te Te K K Te Te Pr Pr Te Te K K Te Te Pr Pr Te Te K Cd Se Cd Se Cd Se Cd Se Cd Se Cd Se Cd Se Cd Se Cd Se Cd Se Cd Se Cd Se Cd Se Cd Se Cd Se Cd Se Cd Se Cd Se Cd Se Cd Se Cd Se Cd Se Cd Se Cd Se Cd Se Cd Se Cd Se Cd Se Cd Se Cd Se Cd Se Cd Se Cd Se Cd Se Cd Se Cd Se Cd Se Cd Se Cd Se Cd Se Cd Se Cd Se Cd Se Cd Se Cd Se Cd Se Cd Se Cd Se Cd Se Cd Se Cd Se Cd Se Cd Se Cd Se Cd Se Cd Se Cd Se Cd Se Cd Se Cd Se Cd Se Cd Se Cd Se Cd Se Cd Se Cd Se", "substrate_atoms": 96, "positions_from_the_learned_potential_A": [[-6.96, 4.51, 6.51], [-4.65, 6.83, 7.29], [-6.92, -1.34, 7.27], [-9.28, 0.27, 8.5], [-4.61, 0.33, 8.56], [-6.96, 2.44, 9.37], [-2.3, 2.38, 9.43], [-4.59, 4.91, 10.31], [-6.97, -3.3, 10.3], [-2.31, 7.36, 11.43], [-4.64, -0.88, 11.44], [-6.94, 1.19, 12.4], [-2.31, 1.19, 12.4], [-4.63, 3.17, 13.43], [-9.25, 3.17, 13.43], [-2.31, 5.63, 14.38], [-6.94, 5.63, 14.38], [-6.94, -0.14, 15.33], [-2.31, -0.14, 15.33], [-4.63, 1.84, 16.36], [-9.25, 1.84, 16.36], [-2.31, 3.82, 17.39], [-6.94, 3.82, 17.39], [-6.94, -1.95, 18.33], [-4.63, 6.28, 18.33], [-4.63, 0.51, 19.28], [-9.25, 0.51, 19.28], [-2.31, 2.49, 20.31], [-6.94, 2.49, 20.31], [-9.25, 4.47, 21.34], [-4.63, 4.47, 21.34], [-4.63, -1.3, 22.29], [-2.31, 6.93, 22.29], [-2.31, 1.16, 23.24], [-6.94, 1.16, 23.24], [-9.25, 3.14, 24.26], [-4.63, 3.14, 24.26], [-6.97, 5.17, 25.17], [-2.28, 5.08, 25.3], [-2.21, -0.63, 26.15], [-7.08, -0.51, 26.15], [-9.42, 1.98, 27.33], [-4.71, 1.67, 27.13], [-6.91, 3.86, 27.99], [-2.37, 3.59, 28.2], [-4.58, 5.59, 28.8], [-6.6, -2.12, 28.98], [-4.16, -0.14, 30.1], [-13.9, -3.72, 6.51], [-11.59, -1.4, 7.29], [-16.17, -1.34, 7.27], [-16.21, -7.96, 8.5], [-13.86, 0.33, 8.56], [-13.9, -5.79, 9.37], [-11.55, 2.38, 9.43], [-11.53, -3.32, 10.31], [-16.22, -3.3, 10.3], [-9.25, -0.87, 11.43], [-13.89, -0.88, 11.44], [-13.88, -7.04, 12.4], [-11.57, 1.19, 12.4], [-11.57, -5.06, 13.43], [-16.19, -5.06, 13.43], [-9.25, -2.6, 14.38], [-13.88, -2.6, 14.38], [-16.19, -0.14, 15.33], [-11.57, -0.14, 15.33], [-13.88, 1.84, 16.36], [-16.19, -6.39, 16.36], [-9.25, -4.41, 17.39], [-13.88, -4.41, 17.39], [-16.19, -1.95, 18.33], [-11.57, -1.95, 18.33], [-13.88, 0.51, 19.28], [-16.19, -7.72, 19.28], [-11.57, 2.49, 20.31], [-13.88, -5.74, 20.31], [-16.19, -3.76, 21.34], [-11.57, -3.76, 21.34], [-13.88, -1.3, 22.29], [-9.25, -1.3, 22.29], [-11.57, 1.16, 23.24], [-16.19, 1.16, 23.24], [-16.19, -5.09, 24.26], [-11.57, -5.09, 24.26], [-13.89, -3.13, 25.41], [-9.27, -3.02, 25.26], [-11.65, -0.54, 26.24], [-16.13, -0.67, 26.66], [-16.12, -6.44, 27.22], [-13.74, 2.05, 27.42], [-13.93, -4.42, 28.45], [-9.15, -3.93, 28.29], [-11.63, -2.24, 29.17], [-16.44, -2.78, 29.53], [-11.89, 0.92, 30.2], [-13.15, -2.26, 53.22], [-14.9, -0.54, 53.97], [-16.14, -0.83, 51.68], [-17.05, -3.29, 51.49], [-12.72, -2.18, 49.3], [-14.78, -0.54, 49.39], [-16.15, -0.81, 47.15], [-17.04, -3.28, 47.15], [-12.68, -2.18, 44.94], [-14.73, -0.53, 44.94], [-16.15, -0.81, 42.73], [-17.04, -3.28, 42.73], [-12.68, -2.18, 40.52], [-14.73, -0.53, 40.52], [-16.15, -0.81, 38.32], [-17.04, -3.28, 38.31], [-12.7, -2.11, 36.16], [-14.8, -0.58, 36.09], [-16.03, -0.83, 33.75], [-17.1, -3.19, 33.95], [-12.89, -2.26, 31.73], [-14.73, -0.38, 31.54], [-2.74, 4.6, 53.22], [-4.49, 6.32, 53.97], [-5.73, 6.03, 51.68], [-6.64, 3.57, 51.49], [-2.31, 4.68, 49.3], [-4.37, 6.32, 49.39], [-5.74, 6.05, 47.15], [-6.63, 3.58, 47.15], [-2.27, 4.68, 44.94], [-4.32, 6.33, 44.94], [-5.74, 6.05, 42.73], [-6.63, 3.58, 42.73], [-2.27, 4.68, 40.52], [-4.32, 6.33, 40.52], [-5.74, 6.05, 38.32], [-6.63, 3.58, 38.31], [-2.32, 4.63, 36.15], [-4.35, 6.33, 36.13], [-5.77, 6.2, 33.93], [-6.68, 3.69, 33.84], [-2.16, 5.18, 31.61], [-4.22, 6.77, 31.95], [-8.52, 3.22, 53.22], [-7.96, -3.29, 53.97], [-9.2, -3.57, 51.68], [-12.42, 2.2, 51.49], [-8.1, 3.3, 49.3], [-7.84, -3.28, 49.39], [-9.21, -3.55, 47.15], [-12.42, 2.21, 47.15], [-8.05, 3.3, 44.94], [-7.79, -3.28, 44.94], [-9.21, -3.55, 42.73], [-12.42, 2.21, 42.73], [-8.05, 3.3, 40.52], [-7.79, -3.28, 40.52], [-9.21, -3.55, 38.32], [-12.42, 2.21, 38.31], [-8.03, 3.32, 36.12], [-7.76, -3.22, 36.1], [-9.39, -3.69, 34.11], [-12.31, 2.0, 34.2], [-8.66, 3.05, 32.33], [-8.46, -3.85, 31.63], [-14.3, 1.85, 53.22], [-13.75, -4.66, 53.97], [-14.98, -4.94, 51.68], [-15.89, -7.4, 51.49], [-13.88, 1.93, 49.3], [-13.62, -4.65, 49.39], [-14.99, -4.93, 47.15], [-15.89, -7.39, 47.15], [-13.83, 1.93, 44.94], [-13.57, -4.65, 44.94], [-14.99, -4.93, 42.73], [-15.89, -7.39, 42.73], [-13.83, 1.93, 40.52], [-13.57, -4.65, 40.52], [-14.99, -4.93, 38.32], [-15.89, -7.39, 38.31], [-13.95, 1.87, 36.26], [-13.55, -4.59, 36.13], [-15.03, -4.74, 33.95], [-15.67, -7.27, 34.17], [-14.28, 1.95, 32.57], [-13.78, -4.76, 31.59], [-1.58, 0.48, 53.22], [-3.34, 2.2, 53.97], [-4.58, 1.92, 51.68], [-5.48, -0.54, 51.49], [-1.16, 0.56, 49.3], [-3.21, 2.21, 49.39], [-4.58, 1.93, 47.15], [-5.48, -0.53, 47.15], [-1.11, 0.56, 44.94], [-3.16, 2.21, 44.94], [-4.58, 1.93, 42.73], [-5.48, -0.53, 42.73], [-1.11, 0.56, 40.52], [-3.16, 2.21, 40.52], [-4.58, 1.93, 38.32], [-5.48, -0.53, 38.31], [-1.17, 0.58, 36.16], [-3.29, 2.17, 35.95], [-4.63, 2.0, 33.59], [-5.63, -0.52, 33.59], [-1.32, 1.0, 32.4], [-3.09, 2.6, 31.42], [-7.36, -0.89, 53.22], [-9.12, 0.83, 53.97], [-10.36, 0.54, 51.68], [-11.26, -1.92, 51.49], [-6.94, -0.81, 49.3], [-8.99, 0.84, 49.39], [-10.36, 0.56, 47.15], [-11.26, -1.9, 47.15], [-6.89, -0.81, 44.94], [-8.95, 0.84, 44.94], [-10.36, 0.56, 42.73], [-11.26, -1.9, 42.73], [-6.89, -0.81, 40.52], [-8.95, 0.84, 40.52], [-10.36, 0.56, 38.32], [-11.26, -1.9, 38.31], [-6.78, -0.75, 36.01], [-8.91, 0.83, 36.1], [-10.19, 0.32, 33.86], [-11.37, -2.01, 33.9], [-7.35, -1.41, 31.64], [-9.03, 0.62, 31.53]], "relaxed_positions_A": [[-6.96, 4.51, 6.51], [-4.65, 6.83, 7.29], [-6.92, -1.34, 7.27], [-9.28, 0.27, 8.5], [-4.61, 0.33, 8.56], [-6.96, 2.44, 9.37], [-2.3, 2.38, 9.43], [-4.59, 4.91, 10.31], [-6.97, -3.3, 10.3], [-2.31, 7.36, 11.43], [-4.64, -0.88, 11.44], [-6.94, 1.19, 12.4], [-2.31, 1.19, 12.4], [-4.63, 3.17, 13.43], [-9.25, 3.17, 13.43], [-2.31, 5.63, 14.38], [-6.94, 5.63, 14.38], [-6.94, -0.14, 15.33], [-2.31, -0.14, 15.33], [-4.63, 1.84, 16.36], [-9.25, 1.84, 16.36], [-2.31, 3.82, 17.39], [-6.94, 3.82, 17.39], [-6.94, -1.95, 18.33], [-4.63, 6.28, 18.33], [-4.63, 0.51, 19.28], [-9.25, 0.51, 19.28], [-2.31, 2.49, 20.31], [-6.94, 2.49, 20.31], [-9.25, 4.47, 21.34], [-4.63, 4.47, 21.34], [-4.63, -1.3, 22.29], [-2.31, 6.93, 22.29], [-2.31, 1.16, 23.24], [-6.94, 1.16, 23.24], [-9.25, 3.14, 24.26], [-4.63, 3.14, 24.26], [-6.96, 5.16, 25.13], [-2.28, 5.09, 25.25], [-2.23, -0.63, 26.15], [-7.09, -0.5, 26.14], [-9.4, 1.98, 27.31], [-4.71, 1.67, 27.11], [-6.88, 3.89, 27.92], [-2.38, 3.63, 28.08], [-4.58, 5.58, 28.79], [-6.59, -2.14, 28.94], [-4.14, -0.16, 30.08], [-13.9, -3.72, 6.51], [-11.59, -1.4, 7.29], [-16.17, -1.34, 7.27], [-16.21, -7.96, 8.5], [-13.86, 0.33, 8.56], [-13.9, -5.79, 9.37], [-11.55, 2.38, 9.43], [-11.53, -3.32, 10.31], [-16.22, -3.3, 10.3], [-9.25, -0.87, 11.43], [-13.89, -0.88, 11.44], [-13.88, -7.04, 12.4], [-11.57, 1.19, 12.4], [-11.57, -5.06, 13.43], [-16.19, -5.06, 13.43], [-9.25, -2.6, 14.38], [-13.88, -2.6, 14.38], [-16.19, -0.14, 15.33], [-11.57, -0.14, 15.33], [-13.88, 1.84, 16.36], [-16.19, -6.39, 16.36], [-9.25, -4.41, 17.39], [-13.88, -4.41, 17.39], [-16.19, -1.95, 18.33], [-11.57, -1.95, 18.33], [-13.88, 0.51, 19.28], [-16.19, -7.72, 19.28], [-11.57, 2.49, 20.31], [-13.88, -5.74, 20.31], [-16.19, -3.76, 21.34], [-11.57, -3.76, 21.34], [-13.88, -1.3, 22.29], [-9.25, -1.3, 22.29], [-11.57, 1.16, 23.24], [-16.19, 1.16, 23.24], [-16.19, -5.09, 24.26], [-11.57, -5.09, 24.26], [-13.89, -3.13, 25.39], [-9.26, -3.02, 25.23], [-11.65, -0.53, 26.22], [-16.12, -0.65, 26.61], [-16.12, -6.45, 27.19], [-13.75, 2.06, 27.39], [-13.96, -4.4, 28.36], [-9.14, -3.95, 28.19], [-11.61, -2.28, 29.14], [-16.46, -2.76, 29.44], [-11.85, 0.92, 30.16], [-13.15, -2.26, 53.2], [-14.9, -0.54, 53.95], [-16.14, -0.83, 51.67], [-17.05, -3.29, 51.47], [-12.72, -2.18, 49.29], [-14.78, -0.54, 49.38], [-16.15, -0.81, 47.13], [-17.04, -3.28, 47.13], [-12.68, -2.18, 44.93], [-14.73, -0.53, 44.93], [-16.15, -0.81, 42.72], [-17.04, -3.28, 42.72], [-12.68, -2.18, 40.51], [-14.73, -0.53, 40.51], [-16.15, -0.81, 38.3], [-17.04, -3.28, 38.3], [-12.7, -2.11, 36.13], [-14.8, -0.58, 36.08], [-16.04, -0.83, 33.73], [-17.11, -3.2, 33.9], [-12.86, -2.28, 31.69], [-14.7, -0.4, 31.54], [-2.74, 4.59, 53.2], [-4.49, 6.31, 53.95], [-5.73, 6.03, 51.67], [-6.64, 3.57, 51.47], [-2.31, 4.67, 49.29], [-4.37, 6.32, 49.38], [-5.74, 6.04, 47.13], [-6.64, 3.58, 47.13], [-2.27, 4.67, 44.93], [-4.32, 6.32, 44.93], [-5.74, 6.04, 42.72], [-6.64, 3.58, 42.72], [-2.27, 4.67, 40.51], [-4.32, 6.32, 40.51], [-5.74, 6.04, 38.3], [-6.64, 3.58, 38.3], [-2.31, 4.63, 36.11], [-4.34, 6.32, 36.13], [-5.77, 6.19, 33.91], [-6.66, 3.66, 33.82], [-2.16, 5.13, 31.52], [-4.2, 6.74, 31.95], [-8.52, 3.22, 53.2], [-7.96, -3.29, 53.95], [-9.2, -3.57, 51.67], [-12.42, 2.2, 51.47], [-8.1, 3.3, 49.29], [-7.84, -3.28, 49.38], [-9.21, -3.56, 47.13], [-12.42, 2.21, 47.13], [-8.05, 3.3, 44.93], [-7.79, -3.28, 44.93], [-9.21, -3.56, 42.72], [-12.42, 2.21, 42.72], [-8.05, 3.3, 40.51], [-7.79, -3.28, 40.51], [-9.21, -3.56, 38.3], [-12.42, 2.21, 38.3], [-8.03, 3.3, 36.09], [-7.75, -3.23, 36.09], [-9.37, -3.7, 34.07], [-12.32, 2.0, 34.18], [-8.62, 3.07, 32.26], [-8.44, -3.87, 31.6], [-14.3, 1.85, 53.2], [-13.75, -4.66, 53.95], [-14.98, -4.94, 51.67], [-15.89, -7.4, 51.47], [-13.88, 1.93, 49.29], [-13.62, -4.65, 49.38], [-14.99, -4.93, 47.13], [-15.89, -7.39, 47.13], [-13.83, 1.93, 44.93], [-13.57, -4.65, 44.93], [-14.99, -4.93, 42.72], [-15.89, -7.39, 42.72], [-13.83, 1.93, 40.51], [-13.57, -4.65, 40.51], [-14.99, -4.93, 38.3], [-15.89, -7.39, 38.3], [-13.96, 1.86, 36.24], [-13.56, -4.59, 36.12], [-15.02, -4.72, 33.9], [-15.66, -7.25, 34.15], [-14.28, 1.95, 32.53], [-13.78, -4.77, 31.55], [-1.58, 0.48, 53.2], [-3.34, 2.2, 53.95], [-4.58, 1.91, 51.67], [-5.48, -0.55, 51.47], [-1.16, 0.56, 49.29], [-3.21, 2.2, 49.38], [-4.58, 1.93, 47.13], [-5.48, -0.53, 47.13], [-1.11, 0.56, 44.93], [-3.17, 2.21, 44.93], [-4.58, 1.93, 42.72], [-5.48, -0.53, 42.72], [-1.11, 0.56, 40.51], [-3.17, 2.21, 40.51], [-4.58, 1.93, 38.3], [-5.48, -0.53, 38.3], [-1.17, 0.58, 36.14], [-3.28, 2.17, 35.95], [-4.6, 1.98, 33.58], [-5.63, -0.54, 33.58], [-1.32, 0.97, 32.39], [-3.1, 2.57, 31.41], [-7.36, -0.89, 53.2], [-9.12, 0.83, 53.95], [-10.36, 0.54, 51.67], [-11.26, -1.92, 51.47], [-6.94, -0.81, 49.29], [-9.0, 0.83, 49.38], [-10.36, 0.56, 47.13], [-11.26, -1.91, 47.13], [-6.89, -0.81, 44.93], [-8.95, 0.84, 44.93], [-10.36, 0.56, 42.72], [-11.26, -1.91, 42.72], [-6.89, -0.81, 40.51], [-8.95, 0.84, 40.51], [-10.36, 0.56, 38.3], [-11.26, -1.91, 38.3], [-6.79, -0.76, 35.99], [-8.91, 0.82, 36.09], [-10.21, 0.33, 33.85], [-11.36, -2.02, 33.88], [-7.35, -1.43, 31.6], [-9.01, 0.61, 31.54]], "largest_force_eV_per_A": 0.03}, "notes_on_the_results": {"warnings": ["KPrTe₂'s bare levels, and so the dipole, are those of its partly filled plane, and may be far from a real surface's. So may the line-up, where the crystals hardly bond.", "The joined cell has rearranged, moving an atom of K in KPrTe₂ by 2.2 Å, and another search could end elsewhere."]}, "run_times": ["structure search with the learned potential PET-MAD and D3 (228 atoms): 470 s on 16 vCPUs (AMD EPYC).", "r²SCAN+rVV10 potentials and edges of a bulk crystal in our DFT code, 2 runs (2 to 4 atoms): 6 to 7 s each on 16 vCPUs (Intel Xeon).", "HSE06 band edges of a bulk crystal in our DFT code (4 atoms): 36 s on 16 vCPUs (AMD EPYC).", "HSE06 band edges of a bulk crystal in our DFT code (2 atoms): 11 s on 16 vCPUs (Intel Xeon).", "r²SCAN+rVV10 relaxation of a slab in our DFT code (228 atoms): 706 s on 60 vCPUs (AMD EPYC).", "r²SCAN+rVV10 single point of a slab in our DFT code (228 atoms): 468 s on 60 vCPUs (AMD EPYC).", "r²SCAN+rVV10 relaxation of a slab in our DFT code, 2 runs (96 to 132 atoms): 168 to 233 s each on 16 vCPUs (AMD EPYC).", "r²SCAN+rVV10 single point of a slab in our DFT code, 2 runs (96 to 132 atoms): 229 to 288 s each on 16 vCPUs (AMD EPYC).", "r²SCAN+rVV10 relaxation of a slab in our DFT code, with no result as it stopped with an error, 2 runs: 316 to 325 s each on 16 vCPUs (AMD EPYC)."]}